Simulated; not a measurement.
{"formula": "Ag3CuSe2", "space_group": "I4_132", "property": "orbital make-up of the electronic states", "method": {"name": "r²SCAN, with Löwdin's projections of the states", "program": "our DFT code", "known_error": "In our tests on 61 crystals, our DFT code and VASP agreed within 0.05 eV on a centre and 1 point on a share nine times in ten, but another choice of orbitals often changes a share by 10 to 60% of itself, and typically moves a centre by 0.1 eV, or by 0.3 for an early metal's d and 0.7 for a metal's p."}, "notes": ["Our DFT code projects the states on free atoms' orbitals, made orthogonal by Löwdin's method, and our own script averages over energy, so counts and shares are approximate.", "A shell's centre is the mean energy of the middle 80% of its filled states, over all its element's atoms, and its marks are the means around their 10% and 90% points. Its count includes its share of the bonds, so a formally empty shell has one too.", "Energies are from the valence-band top, and states are counted down to −12 eV, or −17 for Se 4p. A shell may have gaps between its marks, so its centre is a mean and needn't be a level. Weight in a distant band can pull a mark far out, and the centre too.", "The shares of the highest filled and the lowest empty state are means over any states that are degenerate with them. Those within 0.3 eV can differ, since a flatter band nearby can outweigh that state.", "These states are calculated without spin–orbit coupling, which would split Se 4p.", "The remaining notes are on the crystal's structure and ground state.", "r²SCAN puts Cu's and Ag's filled d levels too high, so such a compound's gap is typically 0.6 to 1.1 eV too narrow, and can close."], "caution": "Some of these results are doubtful; see the notes after them.", "structure": {"cell": {"a": 9.941}, "sites": [["Ag", "24f", 0.3585, 0, 0.25], ["Cu", "8a", 0.125, 0.125, 0.125], ["Se", "16e", 0.2596, 0.2596, 0.2596]], "relaxed_in": "r²SCAN", "starting_structure": "a guess, made by putting other elements into another crystal's structure, and relaxing or resizing it with learned potentials"}, "values": {"filled_shells": {"Ag 4d": {"electrons_per_atom": 9.9, "centre_eV": -4.11, "lower_mark_eV": -5.4, "upper_mark_eV": -2.6}, "Cu 3d": {"electrons_per_atom": 9.7, "centre_eV": -2.31, "lower_mark_eV": -3.7, "upper_mark_eV": -1.4}, "Se 4p": {"electrons_per_atom": 4.9, "centre_eV": -3.31, "lower_mark_eV": -5.7, "upper_mark_eV": -0.7}}, "shares_within_0.3_eV_of_the_valence_band_top_percent": {"Se 4p": 60, "Ag 4d": 24, "Cu 3d": 10, "the rest": 7}, "shares_within_0.3_eV_of_the_conduction_band_bottom_percent": {"Se 4p": 20, "Cu 3d": 16, "Ag 4d": 3, "the rest": 61}, "shares_of_the_highest_filled_state_percent": {"Se 4p": 65, "Ag 4d": 25, "Cu 3d": 6, "the rest": 4}, "shares_of_the_lowest_empty_state_percent": {"Cu 3d": 22, "Se 4p": 8, "the rest": 70}}, "ground_state": {"method": "r²SCAN", "program": "our DFT code", "energy_above_hull_meV_per_atom": 5, "magnetic_order": "none"}, "notes_on_the_results": {"notes": ["The rest of the states lies in shells that aren't named, such as most elements' outer s, or in no orbital, as between the atoms. At the conduction-band bottom it is so large that the named shells are a poor description. Most metals' empty p shells aren't projected on, so their neighbours' counts and shares take in part of that weight."]}, "run_times": {"this_property": ["Our DFT code, r²SCAN single point with density of states (24 atoms, 4×4×4 k-mesh, 8×8×8 k-mesh for the density of states): 73 s on 16 vCPUs (AMD EPYC)."]}}